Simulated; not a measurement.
{"formula": "Ta2Co12P7", "space_group": "P-6", "property": "magnetocrystalline anisotropy and orbital moments", "method": {"name": "r²SCAN with spin–orbit coupling, in the projected form, by second variation, summed by tetrahedra, without the spins' canting", "program": "dft", "known_error": "On 20 ferromagnetic metals in our tests, given their measured structures and orders, it had the measured easy direction for 16 and the anisotropy constant within a factor of two for 10, but another order can reverse its sign. r²SCAN has no unique form for spins that can tilt. On 60 random magnets with small cells, in the DFT code but with smearing, older PAW data and coarser k-meshes, the spin–orbit part in its multicollinear form, which we trust less, differed from the projected form's by a median of 21%, and had the other sign for 6."}, "notes": ["With so heavy an element, second variation can be a third off a self-consistent result.", "The anisotropy is for 0 K, and includes the dipolar energy. We haven't tested the orbital moments against measurements.", "An element's sites are numbered as they come in the structure.", "The remaining notes are on the crystal's structure and ground state.", "r²SCAN can give a metal moments that are too large, or that the real one lacks, and can choose the wrong order."], "caution": "Some of these results are doubtful; see the notes after them.", "values": {"anisotropy_constant_MJ_per_m3": -0.019, "anisotropy_energy_meV_per_magnetic_atom": -0.0023, "easy_plane_at_right_angles_to": "c", "direction_is_clear_of_the_k_point_error": false, "spin_magnetisation_T": 0.46, "orbital_moments_μB": {"spins along c": {"Ta1": -0.039, "Ta2": -0.047, "Co1": 0.018, "Co2": 0.003, "Co3": 0.022, "Co4": 0.045, "P1": -0.005}, "spins along a": {"Ta1": -0.032, "Ta2": -0.037, "Co1": 0.027, "Co2": 0.009, "Co3": 0.026, "Co4": 0.042, "P1": -0.002}}}, "structure": {"cell": {"a": 8.802, "c": 3.486}, "sites": [["Ta", "1a", 0, 0, 0], ["Ta", "1d", "1/3", "2/3", 0.5], ["Co", "3j", 0.1041, 0.4, 0], ["Co", "3j", 0.3892, 0.2125, 0], ["Co", "3k", 0.0535, 0.7739, 0.5], ["Co", "3k", 0.5347, 0.1005, 0.5], ["P", "1e", "2/3", "1/3", 0], ["P", "3j", 0.0804, 0.6287, 0], ["P", "3k", 0.2556, 0.0434, 0.5]], "relaxed_in": "r²SCAN", "starting_structure": "a guess, made by putting other elements into another crystal's structure, and relaxing or resizing it with learned potentials"}, "ground_state": {"method": "r²SCAN", "program": "dft", "energy_above_hull_meV_per_atom": 0, "magnetic_order": "ferromagnetic"}, "notes_on_the_results": {"notes": ["Spin–orbit coupling is added to the collinear state by second variation. In r²SCAN the spin moments within atomic spheres are Ta1 0.25, Ta2 0.19, Co1 0.70, Co2 0.52, Co3 0.70, Co4 1.24 μB.", "The spins come out lying in the plane at right angles to c. Along c they cost 0.0023 meV per magnetic atom more, so K = −0.019 MJ/m³, to within about 0.134 from the k-points and how they are summed. K is too near its error, so which direction is easier isn't settled.", "In meV per magnetic atom, the energy along a less that along c is made of +0.0298 from spin–orbit coupling in second variation with smearing, −0.0326 from removing the smearing and +0.0005 from the dipolar fields between the atoms (without a sample's shape). Half the change in each element's spin–orbit energy is Ta −0.0065, Co +0.0390, P +0.0003. That splits what two elements cause together equally between them, and would add up to the first part if second order were exact. The shares leave out what removing the smearing adds, so they are at best a rough guide to which element causes the anisotropy.", "Orbital moments are means over a site's atoms, projected on orthogonalised (Löwdin) atomic orbitals, in second variation, and positive where parallel to the atom's spin.", "The anisotropy field 2|K|/M would be 0.105 T, but no field, magnetic hardness or energy product is given as a value, since K's sign isn't settled.", "The dipolar part is summed over the spin density of the run without spin–orbit coupling. It leaves out each atom's field on itself, taking an atom to be all the points that lie nearest to it.", "In its projected form, r²SCAN sees the spin density only along the direction that is being tested, so a tilt of the spins away from that direction has no exchange field. Symmetry lets the spins cant when they lie along some of these directions. The projected form leaves out the energy of that canting, which can exceed the whole anisotropy, and reverse its sign.", "The finest k-mesh has 7,425 points. The directions' energies are summed on it by tetrahedra, which have no smearing but converge more slowly with the k-mesh. The density, the spin and orbital moments and the elements' shares have a Gaussian smearing of 0.1 eV. The PAW data and the cutoff, of 561 eV, are the defaults of the DFT code."]}, "run_times": {"this_property": ["r²SCAN single point (21 atoms, 275 k-points, spin-polarised): 2.0 min on 8 vCPUs (Intel Xeon).", "NumPy and SciPy, dipolar sum over the spin density: 11 s on 8 vCPUs (Intel Xeon).", "r²SCAN single point with force-theorem magnetic anisotropy, continued from the converged state, 2 runs (21 atoms, 275 k-points, spin-polarised): 14 min (2,200-point k-mesh for the non-self-consistent bands) and 32 min (7,425-point k-mesh for the non-self-consistent bands) on 8 vCPUs (Intel Xeon).", "Together these used 6.3 vCPU-hours."]}}